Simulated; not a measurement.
{"property": "how strain changes a point defect's energies", "host": "monoclinic HfO2", "formula": "HfO2", "defect": "In on a site of Hf paired with Ta on a site of Hf", "symbol": "In_Hf–Ta_Hf", "method": "Plane-wave PAW DFT, in a supercell of 144 sites with one k-point away from Γ, Gaussian smearing of 0.01 eV and no symmetry, at 0 K and without vibrations, dispersion or spin–orbit coupling. Each charge starts from its own lowest site, structure and spin, which a search of many sites, rebonded shapes and random moves had found in r²SCAN and HSE06, without strain and with an older build. HSE06 relaxed the atoms to 0.005 eV/Å without strain, and to 0.01 at each strain of the series. DD-r²SCAN, r²SCAN and HSEsol each moved the atoms again, without strain. Each method has its own lattice and elastic constants, and its cutoff's middle is 510 eV in HSE06, 570 eV in DD-r²SCAN, 570 eV in r²SCAN and 570 eV in HSEsol. DD-r²SCAN is a dielectric-dependent global hybrid on r²SCAN, whose 22.0% of exact exchange is the inverse of r²SCAN's optical permittivity. Each relaxed cell was searched for lower electronic states, with an open shell's net spin held. A strained one starts from the unstrained structure and magnetic order, so another form may come lower under strain. Dipoles come from the stress less the perfect supercell's, averaged over the defect's own symmetry. Charged formation energies have Kumagai and Oba's correction, with r²SCAN's static permittivity and its slope in the strain. Their dipoles take the band edge's own slope, in place of the program's estimated offset.", "known_error": "Against measurements, and as a share of their mean size, HSE06 missed the volumes of 12 dopants in Si, Ge, GaAs and diamond by 20% on average, the pressure shifts of 16 levels in Si, Ge, GaAs and InP by 19%, and the traceless dipoles of 6 defects in Si and diamond by 26%, with every clear sign right. Most of those levels' shifts are largely the band's own. No other host was checked, and so no oxide or nitride.", "definitions": "Strain and stress are positive in tension. The conventional cell's a lies along x and its b in the plane of x and y, and tensors are listed as xx, yy, zz, yz, xz and xy. The elastic dipole is minus the formation energy's slope in the strain, with the atoms' chemical potentials fixed. The relaxation volume is that energy's slope in the pressure, where 1 Å³ is 6.24 meV/GPa. It's the crystal's change of volume at a fixed number of sites. An atom's listed neighbours are only its nearest, and may leave out bonds that are over about a tenth longer. A charged defect's values depend on where its electrons go, and have the Fermi level tied to the valence band's top unless they name the conduction band. Where a strain splits either edge, dipoles and slopes take its mean, while the series takes the highest valence state and the lowest conduction one. Under biaxial strain the crystal is a film on the named plane with a free face, and under uniaxial stress a bar along the named direction with free sides, both by linear elasticity. The values hold only for the printed form and its copies under the host's symmetry. Any form on an unlike site or along an unlike bond wasn't strained, though it can lie close in energy and have slopes of the other sign.", "notes": ["By the search it can also take the charge -2, at which it wasn't strained.", "All the methods share a supercell and k-point that needn't have the host's symmetry. Where an unpaired electron has nearly equal orbitals to choose from, that can pick one or turn the dipole.", "r²SCAN has no value for the charge +1, since a carrier spread over the supercell."], "host_crystal": {"space_group": "P2_1/c", "a_b_c_Å": {"HSE06": [5.127, 5.174, 5.302], "DD-r²SCAN": [5.102, 5.164, 5.274], "r²SCAN": [5.113, 5.182, 5.295], "HSEsol": [5.083, 5.153, 5.247]}, "β_in_HSE06_degrees": 99.6, "volume_per_atom_Å3": {"HSE06": 11.56, "DD-r²SCAN": 11.42, "r²SCAN": 11.53, "HSEsol": 11.3}, "bulk_modulus_GPa": {"HSE06": 209, "DD-r²SCAN": 202, "r²SCAN": 195, "HSEsol": 197}, "elastic_constants_in_HSE06_GPa": {"C11": 358, "C12": 180, "C13": 107, "C15": 45, "C22": 421, "C23": 174, "C25": -9, "C33": 305, "C35": 2, "C44": 97, "C46": -11, "C55": 101, "C66": 141}, "band_gap_eV": {"HSE06": 5.72, "DD-r²SCAN": 6.59, "r²SCAN": 4.59, "HSEsol": 5.64}, "gap_under_pressure_meV_per_GPa": {"HSE06": 0.4, "DD-r²SCAN": 7.8, "r²SCAN": 5.4, "HSEsol": 11.3}, "dipole_to_add_per_unit_charge_for_the_conduction_band_in_HSE06_eV": [0.9, 1.7, -2.1, 0.0, -2.7, 0.0]}, "states": [{"charge": 1, "net_spin_μB": 1, "structure_in_HSE06": {"point_group_within_0.04_Å": "1", "in_words": "One In has 7 O at 2.10 to 2.38 Å, and lies on a site of Hf, which in the perfect crystal has 7 neighbours at a mean 2.15 Å. One Ta has 7 O at 1.94 to 2.25 Å, and lies on a site of Hf, which in the perfect crystal has 7 neighbours at a mean 2.15 Å. The largest moments, in μB, are 0.78 on O.", "nearest_atoms_Å": ["In -1.25 0.16 -1.08", "Ta 1.25 -0.16 1.07", "O 0.10 -1.57 1.75", "O -0.32 0.95 0.84", "O 0.61 -0.76 -0.76", "O 1.89 1.26 2.42", "O 2.79 -1.21 0.16", "O -1.90 -1.22 -2.56", "O -2.76 1.40 -0.10", "O -2.34 -1.32 0.12", "O 2.35 -1.17 2.68", "O 0.04 1.76 -1.85", "O 2.34 1.40 -0.12", "O -2.33 1.38 -2.81"]}, "Bader_charges_and_volumes_in_HSE06": "In +2.06 e and 11.0 Å³; Ta +3.10 e and 9.0 Å³; the perfect host's Hf +2.77 e and 9.8 Å³; the perfect host's O -1.39 e and 12.5 Å³", "elastic_dipole_eV": {"HSE06": [-1.0, -0.8, 2.1, -1.9, 1.8, 1.3], "DD-r²SCAN": [-1.7, -1.0, 1.2, -1.8, 1.8, 1.5], "HSEsol": [-1.8, -1.1, 0.3, -1.6, 1.9, 1.2]}, "relaxation_volume_Å3": {"HSE06": 0.1, "DD-r²SCAN": -0.5, "HSEsol": -1.0}, "relaxation_volume_with_the_Fermi_level_at_the_conduction_band_Å3": {"HSE06": 0.2, "DD-r²SCAN": 0.8, "HSEsol": 0.9}, "slopes_of_the_formation_energy": {"meV_per_%_of_biaxial_strain": {"(0 0 1)": {"HSE06": 44, "DD-r²SCAN": 44, "HSEsol": 37}}, "meV_per_%_of_strain_under_uniaxial_stress": {"[1 0 0]": {"HSE06": 18, "DD-r²SCAN": 23, "HSEsol": 23}}}}, {"charge": 0, "net_spin_μB": 0, "structure_in_HSE06": {"point_group_within_0.1_Å": "1", "in_words": "One In has 7 O at 2.10 to 2.39 Å, and lies on a site of Hf, which in the perfect crystal has 7 neighbours at a mean 2.15 Å. One Ta has 7 O at 1.93 to 2.22 Å, and lies on a site of Hf, which in the perfect crystal has 7 neighbours at a mean 2.15 Å.", "nearest_atoms_Å": ["In -1.22 0.20 -1.10", "Ta 1.21 -0.20 1.10", "O -0.36 0.89 0.90", "O 0.07 -1.62 1.78", "O 0.58 -0.83 -0.71", "O 1.86 1.24 2.44", "O -0.07 1.79 -1.84", "O 2.78 -1.26 0.17", "O -1.92 -1.24 -2.55", "O 2.32 -1.19 2.69", "O 2.29 1.33 -0.10", "O -2.79 1.38 -0.08", "O -2.36 -1.34 0.12", "O -2.43 1.35 -2.81"]}, "Bader_charges_and_volumes_in_HSE06": "In +2.05 e and 11.0 Å³; Ta +3.10 e and 9.0 Å³", "elastic_dipole_eV": {"HSE06": [-1.1, -2.2, -0.3, -0.4, 1.2, -0.5], "DD-r²SCAN": [-1.4, -2.7, -0.7, -0.3, 1.2, -0.6], "r²SCAN": [-0.6, -1.7, -0.1, -0.3, 1.2, -0.4], "HSEsol": [-1.2, -2.5, -0.5, -0.3, 1.2, -0.6]}, "relaxation_volume_Å3": {"HSE06": -0.9, "DD-r²SCAN": -1.1, "r²SCAN": -0.6, "HSEsol": -1.0}, "slopes_of_the_formation_energy": {"meV_per_%_of_biaxial_strain": {"(0 0 1)": {"HSE06": 35, "DD-r²SCAN": 38, "r²SCAN": 25, "HSEsol": 35}}, "meV_per_%_of_strain_under_uniaxial_stress": {"[1 0 0]": {"HSE06": 8, "DD-r²SCAN": 9, "r²SCAN": 5, "HSEsol": 8}}}}, {"charge": -1, "net_spin_μB": 1, "structure_in_HSE06": {"point_group_within_0.04_Å": "1", "in_words": "One In has 7 O at 2.11 to 2.42 Å, and lies on a site of Hf, which in the perfect crystal has 7 neighbours at a mean 2.15 Å. One Ta has 7 O at 2.01 to 2.23 Å, and lies on a site of Hf, which in the perfect crystal has 7 neighbours at a mean 2.15 Å. The largest moments, in μB, are 0.70 on Ta.", "nearest_atoms_Å": ["In -1.22 0.20 -1.07", "Ta 1.22 -0.20 1.07", "O -0.42 0.95 0.87", "O 0.04 -1.66 1.81", "O 0.58 -0.84 -0.74", "O -0.08 1.79 -1.86", "O 1.81 1.30 2.51", "O -1.94 -1.23 -2.54", "O 2.83 -1.29 0.11", "O 2.28 1.35 -0.12", "O 2.32 -1.22 2.71", "O -2.85 1.37 -0.09", "O -2.39 -1.34 0.12", "O -2.45 1.35 -2.81"]}, "Bader_charges_and_volumes_in_HSE06": "In +2.04 e and 11.1 Å³; Ta +2.68 e and 10.4 Å³", "elastic_dipole_eV": {"HSE06": [4.5, -0.5, 1.6, -0.2, -0.5, -1.4], "DD-r²SCAN": [5.0, -0.6, 2.8, -0.2, -0.8, -1.4], "r²SCAN": [5.0, -0.3, 2.7, -0.2, -0.8, -1.4], "HSEsol": [5.3, -0.9, 3.5, -0.2, -1.0, -1.4]}, "relaxation_volume_Å3": {"HSE06": 2.0, "DD-r²SCAN": 3.0, "r²SCAN": 3.0, "HSEsol": 3.6}, "relaxation_volume_with_the_Fermi_level_at_the_conduction_band_Å3": {"HSE06": 1.9, "DD-r²SCAN": 1.8, "r²SCAN": 2.1, "HSEsol": 1.8}, "slopes_of_the_formation_energy": {"meV_per_%_of_biaxial_strain": {"(0 0 1)": {"HSE06": -28, "DD-r²SCAN": -20, "r²SCAN": -24, "HSEsol": -14}}, "meV_per_%_of_strain_under_uniaxial_stress": {"[1 0 0]": {"HSE06": -47, "DD-r²SCAN": -55, "r²SCAN": -52, "HSEsol": -60}}}}], "levels": [{"transition": "(+1/0)", "above_the_valence_band_eV": {"HSE06": 0.36, "DD-r²SCAN": 0.85, "HSEsol": 0.3}, "growth_of_its_distance_from_the_valence_band_meV_per_GPa": {"HSE06": -6, "DD-r²SCAN": -4, "HSEsol": 0}, "growth_of_its_distance_from_the_conduction_band_meV_per_GPa": {"HSE06": 7, "DD-r²SCAN": 12, "HSEsol": 12}}, {"transition": "(0/-1)", "above_the_valence_band_eV": {"HSE06": 4.78, "DD-r²SCAN": 5.22, "r²SCAN": 4.07, "HSEsol": 4.85}, "growth_of_its_distance_from_the_valence_band_meV_per_GPa": {"HSE06": 18, "DD-r²SCAN": 26, "r²SCAN": 22, "HSEsol": 28}, "growth_of_its_distance_from_the_conduction_band_meV_per_GPa": {"HSE06": -17, "DD-r²SCAN": -18, "r²SCAN": -17, "HSEsol": -17}}], "agreement_of_the_methods": "Each of the defect's volumes and slopes has 3 to 4 methods. Of the 15 that aren't close to zero, they differ on the sign of 1 (the volume of the charge +1), and their range is a median 43% of the largest size. They agree on the order of the charges' volumes.", "series_in_HSE06": {"hydrostatic_pressure": {"volume_change_%": [-1.5, 0.0, 1.5], "pressure_GPa": [3.05, 0.0, -3.16], "band_gap_eV": [5.732, 5.718, 5.723], "charge_+1": {"change_in_formation_energy_meV": [-6, 0, -12], "the_same_at_the_conduction_band_meV": [8, 0, -7], "mean_distance_from_In_to_its_6_nearest_O_Å": [2.173, 2.18, 2.189], "mean_distance_from_Ta_to_its_5_nearest_O_Å": [2.009, 2.011, 2.013]}, "charge_0": {"change_in_formation_energy_meV": [-18, 0, 14], "mean_distance_from_In_to_its_6_nearest_O_Å": [2.181, 2.189, 2.199], "mean_distance_from_Ta_to_its_5_nearest_O_Å": [2.012, 2.014, 2.016]}, "charge_-1": {"change_in_formation_energy_meV": [49, 0, -30], "mean_distance_from_In_to_its_6_nearest_O_Å": [2.179, 2.188, 2.198], "mean_distance_from_Ta_to_its_7_nearest_O_Å": [2.111, 2.12, 2.13]}, "(+1/0)_above_the_valence_band_eV": [0.352, 0.365, 0.391], "(0/-1)_above_the_valence_band_eV": [4.847, 4.78, 4.736]}, "biaxial_strain_on_(0 0 1)": {"strain_%": [-2.0, -1.0, 0.0, 1.0, 2.0], "stress_GPa": [-8.91, -4.41, 0.0, 4.24, 8.28], "volume_change_per_unit_strain": 1.08, "band_gap_eV": [5.882, 5.782, 5.718, 5.67, 5.63], "rise_of_the_valence_top_beyond_its_mean_slope_meV": [-37, -8, 0, -7, -28], "charge_+1": {"change_in_formation_energy_meV": [-142, -56, 0, 32, 42], "the_same_at_the_conduction_band_meV": [22, 7, 0, -16, -46], "mean_distance_from_In_to_its_6_nearest_O_Å": [2.156, 2.168, 2.18, 2.192, 2.204], "mean_distance_from_Ta_to_its_5_nearest_O_Å": [1.994, 2.003, 2.011, 2.018, 2.023]}, "charge_0": {"change_in_formation_energy_meV": [-90, -40, 0, 29, 48], "mean_distance_from_In_to_its_6_nearest_O_Å": [2.164, 2.177, 2.189, 2.202, 2.215], "mean_distance_from_Ta_to_its_5_nearest_O_Å": [1.996, 2.005, 2.014, 2.022, 2.029]}, "charge_-1": {"change_in_formation_energy_meV": [59, 27, 0, -27, -56], "mean_distance_from_In_to_its_6_nearest_O_Å": [2.162, 2.174, 2.188, 2.202, 2.216], "mean_distance_from_Ta_to_its_7_nearest_O_Å": [2.104, 2.112, 2.12, 2.129, 2.138]}, "(+1/0)_above_the_valence_band_eV": [0.417, 0.381, 0.365, 0.362, 0.371], "(0/-1)_above_the_valence_band_eV": [4.929, 4.847, 4.78, 4.724, 4.676]}, "uniaxial_stress_along_[1 0 0]": {"strain_%": [-1.0, 0.0, 1.0], "stress_GPa": [-2.48, 0.0, 2.59], "volume_change_per_unit_strain": 0.49, "band_gap_eV": [5.737, 5.718, 5.7], "charge_+1": {"change_in_formation_energy_meV": [-20, 0, 14], "the_same_at_the_conduction_band_meV": [-1, 0, -4], "mean_distance_from_In_to_its_6_nearest_O_Å": [2.178, 2.18, 2.183], "mean_distance_from_Ta_to_its_5_nearest_O_Å": [2.01, 2.011, 2.012]}, "charge_0": {"change_in_formation_energy_meV": [-9, 0, 7], "mean_distance_from_In_to_its_6_nearest_O_Å": [2.188, 2.189, 2.192], "mean_distance_from_Ta_to_its_5_nearest_O_Å": [2.013, 2.014, 2.016]}, "charge_-1": {"change_in_formation_energy_meV": [47, 0, -48], "mean_distance_from_In_to_its_6_nearest_O_Å": [2.186, 2.188, 2.19], "mean_distance_from_Ta_to_its_7_nearest_O_Å": [2.118, 2.12, 2.123]}, "(+1/0)_above_the_valence_band_eV": [0.376, 0.365, 0.358], "(0/-1)_above_the_valence_band_eV": [4.836, 4.78, 4.726]}}, "run_times": ["HSE06 relaxation and search for lower states of the perfect supercell, in the DFT code (144 atoms): 42 s on one H200.", "HSE06 relaxation and search for lower states, in the DFT code, 3 runs (144 atoms): 49 to 60 s each on one H100.", "HSE06 relaxations and searches for lower states under strain of the perfect supercell, in the DFT code, 2 runs (144 atoms): 76 to 92 s each on one H200.", "HSE06 relaxations and searches for lower states under strain of the perfect supercell, in the DFT code (144 atoms): 138 s on one H100.", "HSE06 relaxations and searches for lower states under strain, in the DFT code, 3 runs (144 atoms): 277 to 413 s each on one H100.", "DD-r²SCAN relaxation and search for lower states of the perfect supercell, in the DFT code (144 atoms): 56 s on one H200.", "DD-r²SCAN relaxation and search for lower states, in the DFT code, 3 runs (144 atoms): 58 to 93 s each on one H100.", "r²SCAN relaxation and search for lower states of the perfect supercell, in the DFT code (144 atoms): 178 s on 16 vCPUs (AMD EPYC).", "r²SCAN relaxation and search for lower states, in the DFT code, 3 runs (144 atoms): 459 to 632 s each on 16 vCPUs (Intel Xeon 6975P-C, Intel Xeon Platinum 8375C).", "HSEsol relaxation and search for lower states of the perfect supercell, in the DFT code (144 atoms): 58 s on one H100.", "HSEsol relaxation and search for lower states, in the DFT code, 3 runs (144 atoms): 57 to 78 s each on one H100."]}